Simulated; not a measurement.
{"series": "Selective deposition: each precursor on a layer of SiPh(OMe)₃ [trimethoxy(phenyl)silane] on amorphous SiO₂ with 4.1 OH per nm²", "what_changes": "the precursor", "about": "These values are gathered from the members' own records, and the series may have further members that aren't given here. A pair of members is compared in the methods that have both. The methods disagree on it if two put it in opposite orders, each by more than any stated margin, and it's otherwise too close to tell if one is within that margin. Signs are counted likewise. A percentage is null where the mean size is within the margin. Agreement between methods doesn't show that they're right.", "quantities": [{"quantity": "the whole precursor's adsorption energy on the full layer, in eV", "methods_and_checks": ["Plane-wave PAW DFT on slabs in the DFT code. Learned potentials proposed the structures, r²SCAN+rVV10 converged them, and any other method is a single point on those. Energies have no zero-point terms. Each member has the fastest of its searched reactions, by transition-state theory at 250 °C and 10 Pa, so the sort can change along the series. A product can fall back until its by-product leaves, or until a further step uses it up, which is assumed to take a second. An H atom that splits off an arriving molecule on a metal is assumed not to return. The layer is one packing in a small periodic cell, on an ideal slab, and a missing molecule repeats in every cell. A real layer has a range of gaps, and boundaries and dirt, and can spread aside to make room. A co-reactant can also change it, as by hydrolysing a silane's remaining ligands. So these numbers don't say whether a real film grows. No barrier in a layer has been checked against a measurement. Forty cases on layers were searched again, from another seed and with twice the effort. In r²SCAN+rVV10, 76 bound states moved by 0.06 eV on average (5% of the binding), and three were lower by 0.2 to 0.9 eV. 126 reactions' tops moved by 0.15 eV (13% of their mean distance from the gas's level): 12 were lower by 0.2 to 1.3 eV, and 14 higher by 0.2 to 1.0. So the fastest rate at 250 °C moved over a hundredfold on 17 of 75 faces. Both searches share their potentials and their rules for sites, and can miss the same path. These are calculated steps on ideal slabs, and no forecast of whether or where a film grows, even where the methods agree. A rule that we built on such steps called 22 of 50 published cases of selective deposition rightly (44%), where always saying “no selectivity” gets 25."], "members": [{"member": "Hf(NMe₂)₄ [tetrakis(dimethylamido)hafnium]", "r²SCAN+rVV10": -0.87, "rev-vdW-DF2": -0.78, "optB88-vdW": -1.14, "HSE06-D3(BJ)": -0.9, "ωB97M-V": -0.94}, {"member": "HfCl₄ [hafnium tetrachloride]", "r²SCAN+rVV10": -1.46, "rev-vdW-DF2": -1.06, "optB88-vdW": -1.38, "HSE06-D3(BJ)": -1.41, "ωB97M-V": -1.64}, {"member": "HfCp(NMe₂)₃ [(cyclopentadienyl)tris(dimethylamido)hafnium]", "r²SCAN+rVV10": -0.78, "rev-vdW-DF2": -0.68, "optB88-vdW": -1.01, "HSE06-D3(BJ)": -0.81, "ωB97M-V": -0.87}, {"member": "Mo(CO)₆ [hexacarbonylmolybdenum]", "r²SCAN+rVV10": -0.63, "rev-vdW-DF2": -0.53, "optB88-vdW": -0.81, "HSE06-D3(BJ)": -0.69, "ωB97M-V": -0.66}, {"member": "MoCl₅ [molybdenum pentachloride]", "r²SCAN+rVV10": -0.68, "rev-vdW-DF2": -0.57, "optB88-vdW": -0.86, "HSE06-D3(BJ)": -0.81}, {"member": "MoO₂Cl₂ [dichlorodioxomolybdenum]", "r²SCAN+rVV10": -0.73, "rev-vdW-DF2": -0.4, "optB88-vdW": -0.66, "HSE06-D3(BJ)": -0.67, "ωB97M-V": -0.8}, {"member": "Ru(EtCp)₂ [bis(ethylcyclopentadienyl)ruthenium]", "r²SCAN+rVV10": -0.74, "rev-vdW-DF2": -0.62, "optB88-vdW": -0.97, "HSE06-D3(BJ)": -0.77, "ωB97M-V": -0.88}, {"member": "Ru(tmm)(CO)₃ [tricarbonyl(trimethylenemethane)ruthenium]", "r²SCAN+rVV10": -0.68, "rev-vdW-DF2": -0.58, "optB88-vdW": -0.84, "HSE06-D3(BJ)": -0.69, "ωB97M-V": -0.73}]}, {"quantity": "the energy of the fastest reaction's top on the full layer, from the reactants, in eV", "methods_and_checks": ["Plane-wave PAW DFT on slabs in the DFT code. Learned potentials proposed the structures, r²SCAN+rVV10 converged them, and any other method is a single point on those. Energies have no zero-point terms. Each member has the fastest of its searched reactions, by transition-state theory at 250 °C and 10 Pa, so the sort can change along the series. A product can fall back until its by-product leaves, or until a further step uses it up, which is assumed to take a second. An H atom that splits off an arriving molecule on a metal is assumed not to return. The layer is one packing in a small periodic cell, on an ideal slab, and a missing molecule repeats in every cell. A real layer has a range of gaps, and boundaries and dirt, and can spread aside to make room. A co-reactant can also change it, as by hydrolysing a silane's remaining ligands. So these numbers don't say whether a real film grows. No barrier in a layer has been checked against a measurement. Forty cases on layers were searched again, from another seed and with twice the effort. In r²SCAN+rVV10, 76 bound states moved by 0.06 eV on average (5% of the binding), and three were lower by 0.2 to 0.9 eV. 126 reactions' tops moved by 0.15 eV (13% of their mean distance from the gas's level): 12 were lower by 0.2 to 1.3 eV, and 14 higher by 0.2 to 1.0. So the fastest rate at 250 °C moved over a hundredfold on 17 of 75 faces. Both searches share their potentials and their rules for sites, and can miss the same path. These are calculated steps on ideal slabs, and no forecast of whether or where a film grows, even where the methods agree. A rule that we built on such steps called 22 of 50 published cases of selective deposition rightly (44%), where always saying “no selectivity” gets 25."], "members": [{"member": "Hf(NMe₂)₄ [tetrakis(dimethylamido)hafnium]", "note": "O–H* + Hf(NMe₂)₄ → O–Hf(NMe₂)₃* + HNMe₂.", "r²SCAN+rVV10": -0.32, "rev-vdW-DF2": 0.1, "optB88-vdW": -0.44, "HSE06-D3(BJ)": -0.03, "ωB97M-V": -0.47}, {"member": "HfCl₄ [hafnium tetrachloride]", "note": "O–H* + HfCl₄ → O–HfCl₃* + HCl.", "r²SCAN+rVV10": -0.76, "rev-vdW-DF2": -0.44, "optB88-vdW": -0.73, "HSE06-D3(BJ)": -0.68, "ωB97M-V": -0.78}, {"member": "HfCp(NMe₂)₃ [(cyclopentadienyl)tris(dimethylamido)hafnium]", "note": "O–H* + HfCp(NMe₂)₃ → O–Hf(C₅H₅)(NMe₂)₂* + HNMe₂.", "r²SCAN+rVV10": 0.08, "rev-vdW-DF2": 0.52, "optB88-vdW": -0.06, "HSE06-D3(BJ)": 0.37, "ωB97M-V": -0.28}, {"member": "Mo(CO)₆ [hexacarbonylmolybdenum]", "note": "[C₈H₁₁O₂Si]* + Mo(CO)₆ → [C₈H₁₁O₂Si]Mo(CO)₅* + CO, where the inhibitor's group is in square brackets.", "r²SCAN+rVV10": 0.63, "rev-vdW-DF2": 0.76, "optB88-vdW": 0.41, "HSE06-D3(BJ)": 0.64, "ωB97M-V": 0.52}, {"member": "MoCl₅ [molybdenum pentachloride]", "note": "O–H* + MoCl₅ → O–MoCl₄* + HCl.", "r²SCAN+rVV10": 0.1, "rev-vdW-DF2": 0.34, "optB88-vdW": 0.03, "HSE06-D3(BJ)": 0.14}, {"member": "MoO₂Cl₂ [dichlorodioxomolybdenum]", "note": "O–H* + MoO₂Cl₂ → O–MoO₂Cl* + HCl.", "r²SCAN+rVV10": -0.23, "rev-vdW-DF2": 0.06, "optB88-vdW": -0.2, "HSE06-D3(BJ)": -0.12, "ωB97M-V": -0.23}, {"member": "Ru(EtCp)₂ [bis(ethylcyclopentadienyl)ruthenium]", "note": "O–H* + Ru(EtCp)₂ → O–Ru(EtCp)* + EtCpH.", "r²SCAN+rVV10": 2.07, "rev-vdW-DF2": 2.3, "optB88-vdW": 1.75, "HSE06-D3(BJ)": 2.46, "ωB97M-V": 2.16}, {"member": "Ru(tmm)(CO)₃ [tricarbonyl(trimethylenemethane)ruthenium]", "note": "[C₈H₁₁O₂Si]* + Ru(tmm)(CO)₃ → [C₈H₁₁O₂Si]Ru(tmm)(CO)₂* + CO, where the inhibitor's group is in square brackets.", "r²SCAN+rVV10": 1.14, "rev-vdW-DF2": 1.25, "optB88-vdW": 0.89, "HSE06-D3(BJ)": 1.2, "ωB97M-V": 0.94}]}, {"quantity": "the whole precursor's adsorption energy on the layer with one molecule missing, in eV", "methods_and_checks": ["Plane-wave PAW DFT on slabs in the DFT code. Learned potentials proposed the structures, r²SCAN+rVV10 converged them, and any other method is a single point on those. Energies have no zero-point terms. Each member has the fastest of its searched reactions, by transition-state theory at 250 °C and 10 Pa, so the sort can change along the series. A product can fall back until its by-product leaves, or until a further step uses it up, which is assumed to take a second. An H atom that splits off an arriving molecule on a metal is assumed not to return. The layer is one packing in a small periodic cell, on an ideal slab, and a missing molecule repeats in every cell. A real layer has a range of gaps, and boundaries and dirt, and can spread aside to make room. A co-reactant can also change it, as by hydrolysing a silane's remaining ligands. So these numbers don't say whether a real film grows. No barrier in a layer has been checked against a measurement. Forty cases on layers were searched again, from another seed and with twice the effort. In r²SCAN+rVV10, 76 bound states moved by 0.06 eV on average (5% of the binding), and three were lower by 0.2 to 0.9 eV. 126 reactions' tops moved by 0.15 eV (13% of their mean distance from the gas's level): 12 were lower by 0.2 to 1.3 eV, and 14 higher by 0.2 to 1.0. So the fastest rate at 250 °C moved over a hundredfold on 17 of 75 faces. Both searches share their potentials and their rules for sites, and can miss the same path. These are calculated steps on ideal slabs, and no forecast of whether or where a film grows, even where the methods agree. A rule that we built on such steps called 22 of 50 published cases of selective deposition rightly (44%), where always saying “no selectivity” gets 25."], "members": [{"member": "Hf(NMe₂)₄ [tetrakis(dimethylamido)hafnium]", "r²SCAN+rVV10": -1.01, "rev-vdW-DF2": -0.92, "optB88-vdW": -1.36, "HSE06-D3(BJ)": -1.14, "ωB97M-V": -1.12}, {"member": "HfCl₄ [hafnium tetrachloride]", "r²SCAN+rVV10": -1.35, "rev-vdW-DF2": -1.14, "optB88-vdW": -1.46, "HSE06-D3(BJ)": -1.5, "ωB97M-V": -1.45}, {"member": "HfCp(NMe₂)₃ [(cyclopentadienyl)tris(dimethylamido)hafnium]", "r²SCAN+rVV10": -1.09, "rev-vdW-DF2": -1.0, "optB88-vdW": -1.46, "HSE06-D3(BJ)": -1.21, "ωB97M-V": -1.2}, {"member": "Mo(CO)₆ [hexacarbonylmolybdenum]", "r²SCAN+rVV10": -0.74, "rev-vdW-DF2": -0.66, "optB88-vdW": -0.96, "HSE06-D3(BJ)": -0.89, "ωB97M-V": -0.76}, {"member": "MoCl₅ [molybdenum pentachloride]", "r²SCAN+rVV10": -1.19, "rev-vdW-DF2": -1.0, "optB88-vdW": -1.34, "HSE06-D3(BJ)": -1.34}, {"member": "MoO₂Cl₂ [dichlorodioxomolybdenum]", "r²SCAN+rVV10": -0.96, "rev-vdW-DF2": -0.8, "optB88-vdW": -1.07, "HSE06-D3(BJ)": -1.1, "ωB97M-V": -1.02}, {"member": "Ru(EtCp)₂ [bis(ethylcyclopentadienyl)ruthenium]", "r²SCAN+rVV10": -0.95, "rev-vdW-DF2": -0.87, "optB88-vdW": -1.27, "HSE06-D3(BJ)": -1.05, "ωB97M-V": -1.1}, {"member": "Ru(tmm)(CO)₃ [tricarbonyl(trimethylenemethane)ruthenium]", "r²SCAN+rVV10": -0.78, "rev-vdW-DF2": -0.68, "optB88-vdW": -0.99, "HSE06-D3(BJ)": -0.83, "ωB97M-V": -0.83}]}, {"quantity": "the energy of the fastest reaction's top on the layer with one molecule missing, from the reactants, in eV", "methods_and_checks": ["Plane-wave PAW DFT on slabs in the DFT code. Learned potentials proposed the structures, r²SCAN+rVV10 converged them, and any other method is a single point on those. Energies have no zero-point terms. Each member has the fastest of its searched reactions, by transition-state theory at 250 °C and 10 Pa, so the sort can change along the series. A product can fall back until its by-product leaves, or until a further step uses it up, which is assumed to take a second. An H atom that splits off an arriving molecule on a metal is assumed not to return. The layer is one packing in a small periodic cell, on an ideal slab, and a missing molecule repeats in every cell. A real layer has a range of gaps, and boundaries and dirt, and can spread aside to make room. A co-reactant can also change it, as by hydrolysing a silane's remaining ligands. So these numbers don't say whether a real film grows. No barrier in a layer has been checked against a measurement. Forty cases on layers were searched again, from another seed and with twice the effort. In r²SCAN+rVV10, 76 bound states moved by 0.06 eV on average (5% of the binding), and three were lower by 0.2 to 0.9 eV. 126 reactions' tops moved by 0.15 eV (13% of their mean distance from the gas's level): 12 were lower by 0.2 to 1.3 eV, and 14 higher by 0.2 to 1.0. So the fastest rate at 250 °C moved over a hundredfold on 17 of 75 faces. Both searches share their potentials and their rules for sites, and can miss the same path. These are calculated steps on ideal slabs, and no forecast of whether or where a film grows, even where the methods agree. A rule that we built on such steps called 22 of 50 published cases of selective deposition rightly (44%), where always saying “no selectivity” gets 25."], "members": [{"member": "Hf(NMe₂)₄ [tetrakis(dimethylamido)hafnium]", "note": "O–H* + Hf(NMe₂)₄ → O–Hf(NMe₂)₃* + HNMe₂.", "r²SCAN+rVV10": -0.85, "rev-vdW-DF2": -0.65, "optB88-vdW": -1.17, "HSE06-D3(BJ)": -0.83, "ωB97M-V": -0.99}, {"member": "HfCl₄ [hafnium tetrachloride]", "note": "O–H* + HfCl₄ → O–HfCl₃* + HCl.", "r²SCAN+rVV10": -0.75, "optB88-vdW": -0.78, "HSE06-D3(BJ)": -0.69, "ωB97M-V": -0.85}, {"member": "HfCp(NMe₂)₃ [(cyclopentadienyl)tris(dimethylamido)hafnium]", "note": "O–H* + HfCp(NMe₂)₃ → O–Hf(C₅H₅)(NMe₂)₂* + HNMe₂.", "r²SCAN+rVV10": -0.84, "rev-vdW-DF2": -0.65, "optB88-vdW": -1.15, "HSE06-D3(BJ)": -0.84, "ωB97M-V": -0.96}, {"member": "Mo(CO)₆ [hexacarbonylmolybdenum]", "note": "Mo(CO)₆ → Mo(CO)₅* + CO.", "r²SCAN+rVV10": 0.53, "rev-vdW-DF2": 0.66, "optB88-vdW": 0.28, "HSE06-D3(BJ)": 0.44, "ωB97M-V": 0.49}, {"member": "MoCl₅ [molybdenum pentachloride]", "note": "O–H* + MoCl₅ → O–MoCl₄* + HCl.", "r²SCAN+rVV10": 0.04, "rev-vdW-DF2": 0.17, "optB88-vdW": -0.15, "HSE06-D3(BJ)": -0.03}, {"member": "MoO₂Cl₂ [dichlorodioxomolybdenum]", "note": "O–H* + MoO₂Cl₂ → O–MoO₂Cl* + HCl.", "r²SCAN+rVV10": -0.17, "rev-vdW-DF2": 0.0, "optB88-vdW": -0.2, "HSE06-D3(BJ)": -0.13, "ωB97M-V": -0.14}, {"member": "Ru(EtCp)₂ [bis(ethylcyclopentadienyl)ruthenium]", "note": "O–H* + Ru(EtCp)₂ → O–Ru(EtCp)* + EtCpH.", "r²SCAN+rVV10": 0.98, "rev-vdW-DF2": 0.98, "optB88-vdW": 0.49, "HSE06-D3(BJ)": 1.1, "ωB97M-V": 1.11}, {"member": "Ru(tmm)(CO)₃ [tricarbonyl(trimethylenemethane)ruthenium]", "note": "O–H* + Ru(tmm)(CO)₃ → O–Ru(CO)₃(tmm·H)*. Its top is a constrained structure, and no saddle.", "r²SCAN+rVV10": 0.88, "rev-vdW-DF2": 0.94, "optB88-vdW": 0.6, "HSE06-D3(BJ)": 0.9, "ωB97M-V": 0.91}]}]}